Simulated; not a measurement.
{"formula": "Ra3Ti2O7", "space_group": "I4/mmm", "property": "effective masses", "method": {"name": "r²SCAN without spin–orbit coupling or phonons, as the bare bands' conductivity masses, averaged over each edge's carriers at 300 K", "program": "The DFT code and BoltzTraP2 26.3.1", "known_error": "In our tests against HSE06 with spin–orbit coupling, r²SCAN's mean masses were 8% off for the electrons of 12 semiconductors and 13% off for the holes of nine, which were mostly too light."}, "notes": ["A carrier's mass is the harmonic mean over directions.", "The distance to the next band is the least at one k-point, among the states within 0.1 eV of the edge.", "Spin–orbit coupling on its heavy atoms can change the masses markedly.", "Values are capped at 50 mₑ. A heavier mass is only rough, and the interpolation's noise can make it far too light.", "Coordinates of k are in the reciprocal axes of the conventional cell.", "The remaining notes are on the crystal's structure and ground state.", "Nearly all the compounds of Ra from which the hull is built are copies of like elements' compounds, so a missing competing phase is likelier than usual.", "The gap in r²SCAN is typically 20 to 30% too narrow, by our tests.", "With spin–orbit coupling a gap in r²SCAN is usually too narrow, so it needn't be nearer the real one than the gap without."], "values": {"electron_mass_mₑ": 0.77, "electron_masses_by_direction_mₑ": {"in the ab plane": 0.51, "along c": "over 50"}, "electron_density_of_states_mass_mₑ": 1.8, "effective_density_of_conduction_states_at_300_K_per_cm3": 6.2e+19, "conduction_bottom_at": "Γ", "distance_to_the_next_conduction_band_eV": 0.03, "hole_mass_mₑ": 2.4, "hole_masses_by_direction_mₑ": {"in the ab plane": 2.4, "along c": 2.5}, "hole_density_of_states_mass_mₑ": 7.5, "effective_density_of_valence_states_at_300_K_per_cm3": 5.1e+20, "valence_top_at": "near k = (0.2, 0, 0)", "distance_to_the_next_valence_band_eV": 0.0}, "structure": {"cell": {"a": 4.063, "c": 21.956}, "sites": [["Ra", "2a", 0, 0, 0], ["Ra", "4e", 0, 0, 0.1825], ["Ti", "4e", 0, 0, 0.4063], ["O", "2b", 0, 0, 0.5], ["O", "4e", 0, 0, 0.3189], ["O", "8g", 0, 0.5, 0.0938]], "relaxed_in": "r²SCAN", "starting_structure": "a guess, made by putting other elements into another crystal's structure, with its cell estimated from like compounds, by learned potentials and a fit to DFT's volumes"}, "ground_state": {"method": "r²SCAN", "program": "dft", "energy_above_hull_meV_per_atom": 38, "magnetic_order": "none"}, "notes_on_the_results": {"notes": ["The conduction band comes within 0.02 eV of its bottom at the zone-boundary point k = (0, 0, 1) too.", "Electrons, whose edge lies at Γ: 0.51 mₑ in the ab plane and 27000 along c, with a harmonic mean of 0.77. Their band comes within 0.02 eV of that edge at the zone-boundary point k = (0, 0, 1), where the gap counts as direct. Their density-of-states mass, with all bands and valleys, is 1.82 mₑ. At the edge's own wavevector, the next band lies 0.04 eV higher. Among the states within 0.1 eV of the edge, that vertical distance falls to about 0.03 eV.", "The valence band comes within 0.02 eV of its top at the zone-boundary point k = (0, 0, 1) too.", "The remaining notes are on the crystal's structure and ground state.", "Another structure of this formula, one built by analogy with a form of Ba₃Ti₂O₇, in space group Fmm2, lies 11 meV per atom below the crystal."]}, "run_times": {"this_property": ["r²SCAN single point with band energies, 2 runs (12 atoms, 64 k-points): 16 s (bands at 2 k-points) and 27 s (bands at 40 k-points) on 4 vCPUs (Intel Xeon).", "r²SCAN single point with band energies, 5 runs (12 atoms, 64 k-points): from 10 s (bands at 320 k-points) to 27 s (bands at 240 k-points) on 16 vCPUs, summing to 92 s.", "BoltzTraP2, band interpolation and Boltzmann transport (12 atoms, 10 bands, 717 irreducible k-points): 26 s on 4 vCPUs (AMD EPYC).", "Together these used 29 vCPU-minutes."]}}